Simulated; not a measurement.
{"material": "R-3m SnSb₂Te₄(0001) on P312 SrGeTeO₆(11-22)", "family": "junctions of semiconductors and insulators", "design": {"substrate": "SrGeTeO6", "film": "SnSb2Te4", "fit": 1}, "method": "One abrupt interface between two stoichiometric slabs in vacuum, at 0 K, with the film strained to the substrate. Indices are on the axes of each space group's standard setting. Each crystal was relaxed beforehand in r²SCAN+rVV10 in VASP. The learned potential PET-MAD ranked its faces and endings, and with D3 chose the arrangement, and but for magnetic metals and some other magnets set the film's thinning and inner displacements and each slab's far face, which DFT holds as they are. r²SCAN+rVV10 in our DFT code (PAW, 480 eV, dipole correction) relaxed up to 6 Å on each side of the interface, and the same atoms of each slab alone, for up to three pairs of endings. The values are those of the pair with the highest work of separation less the cost of its two cuts, which is the potential's less what the bare slabs gain in DFT. Band edges are those of the unstrained bulk crystals in HSE06, plus any spin–orbit shift from r²SCAN in VASP, lined up by the atoms' potentials in each slab's middle, and followed to the interface along any field there.", "check_against_measurements": {"summary": "The valence offsets were compared with published measurements on 103 pairs, whatever face was measured, and the conduction offsets on 40, many of them derived from measured gaps. They were 0.91 and 0.93 eV off (root mean square). Half of the valence offsets were within 0.38 eV, but 19 missed by over 1 eV, and the worst by 3.9 eV. Sorted afterwards, those with a face that is said to be made neutral by a partly filled plane, or with a warning of a field, did no better than predicting no change, and those with a gap of over 6 eV were about 1.2 eV off. The work and the dipole are unchecked. About a fifth of the library was added after this comparison: most of its magnets, ordered alloys and semimetals, every crystal of over 24 atoms, and those with Pr, Nd or a noble gas.", "properties": {"valence offset": {"bar": "missed, with a mean error in a change of 0.92 eV, against a bar of 0.35 and 1.76 for predicting no change", "least_change_taken_as_resolved": "0.95 eV"}, "conduction offset": {"bar": "missed, with a mean error in a change of 0.70 eV, against a bar of 0.35 and 1.42 for predicting no change", "least_change_taken_as_resolved": "0.95 eV"}}}, "known_limit": "Our DFT code often warns that a k-mesh, which is shifted off Γ, lacks the crystal's symmetry. For 107 bulk crystals with that warning, the HSE06 gaps were within 0.1 eV of VASP's. Its effect on the slabs is untested.", "warnings": ["Spin–orbit coupling may close or invert SnSb₂Te₄'s gap, which these edges don't allow for, so they may be out by a few tenths of an eV.", "Nothing tests how far the two crystals would react in time, or whether this interface could be grown. Other faces, endings or oxygen contents can give very different values."], "caution": "Some of these results are doubtful; see the notes after them.", "substrate": {"formula": "SrGeTeO6", "space_group": "P312", "lattice_lengths_A": [5.067, 5.067, 5.397], "face": "(11-22)", "cells_in_the_ending": 1, "outer_planes_before_relaxing": "O, O₂ at 0.8 Å, SrGeTe at 1.2 Å, O₃ at 1.7 Å (the cut goes through a plane of O₃, and leaves it partly filled, with O)", "on_the_relaxed_bare_face": "each element's outermost atom lies at a depth of 0.0 Å for O, 1.1 Å for Sr, 1.2 Å for Te and 1.3 Å for Ge", "hse06_gap_eV": 5.25, "r2scan_rvv10_gap_without_spin_orbit_coupling_eV": 4.07, "spin_orbit_coupling_included": true, "bare_ionisation_energy_eV": 8.59, "bare_electron_affinity_eV": 3.34}, "film": {"formula": "SnSb2Te4", "space_group": "R-3m", "lattice_lengths_A": [4.333, 4.333, 42.31], "face": "(0001)", "cells_in_the_ending": 1, "outer_planes_before_relaxing": "Te, Sb at 1.7 Å", "on_the_relaxed_bare_face": "each element's outermost atom lies at a depth of 0.0 Å for Te, 1.7 Å for Sb and 5.5 Å for Sn", "note": "The lattice lengths are the unstrained crystal's, and the bare levels the strained film's.", "hse06_gap_eV": 0.22, "r2scan_rvv10_gap_without_spin_orbit_coupling_eV": 0.43, "spin_orbit_coupling_included": true, "bare_ionisation_energy_eV": 4.81, "bare_electron_affinity_eV": 4.59}, "fit": "4 cells of SnSb₂Te₄(0001) on 1 of SrGeTeO₆(11-22), with [10-10] along [11-2-3], in 65.0 Å² and 146 atoms; the film is strained by +1.3% and −1.4% in the plane and +0.1% along its normal", "values": {"valence_offset_eV": 2.94, "conduction_offset_eV": -2.09, "work_of_separation_J_per_m2": 0.32, "shortest_distance_across_A": 2.02, "interface_dipole_eV": -0.84, "alignment": "straddling (type I), with the lower conduction edge in SnSb₂Te₄ and the higher valence edge in SnSb₂Te₄"}, "standard_errors": {}, "definitions": {"valence_offset_eV": "The film's valence edge less the substrate's.", "conduction_offset_eV": "The film's conduction edge less the substrate's.", "work_of_separation_J_per_m2": "The energy to part the interface into two relaxed slabs, with the film still strained.", "shortest_distance_across_A": "The shortest distance between an atom of the substrate and one of the film.", "interface_dipole_eV": "How far joining raises the film's levels against the substrate's, from where a common vacuum level puts them."}, "search": ["the learned potential PET-MAD, with D3's dispersion, relaxed 32 placings, and has a work of separation of 0.31 J/m² for this one", "SrGeTeO₆ ends, before relaxing and in one cell of its face, in O, O₂ at 0.8 Å, SrGeTe at 1.2 Å, O₃ at 1.7 Å (the cut goes through a plane of O₃, and leaves it partly filled, with O)", "SnSb₂Te₄ ends, before relaxing and in one cell of its face, in Te, Sb at 1.7 Å"], "other_endings": [], "bonding": "shortest distance across 2.02 Å (Te–O, the film's atom first); contacts within 1.17 times their covalent radii and 0.7 Å of both atoms' shortest: Te–O 3.1 per nm² at 2.02–2.09 Å, Te–Sr 1.5 per nm² at 3.63 Å", "structure": {"cell_A": [[7.403, 0.0, 0.0], [0.0, 8.777, 0.0], [0.0, 0.0, 60.48]], "symbols": "O O O Sr Ge Te O O O O O O Sr Ge Te O O O O O O Sr Ge Te O O O O O O Sr Ge Te O O O O O O Sr Ge Te O O O O O O Sr Ge Te O O O O O O Sr Ge Te O O O O O O Sr Ge Te O O O O O O Sr Ge Te O O O O O O Sr Ge Te O O O Te Sb Te Sn Te Sb Te Te Sb Te Sn Te Sb Te Te Sb Te Sn Te Sb Te Te Sb Te Sn Te Sb Te Te Sb Te Sn Te Sb Te Te Sb Te Sn Te Sb Te Te Sb Te Sn Te Sb Te Te Sb Te Sn Te Sb Te", "substrate_atoms": 90, "positions_from_the_learned_potential_A": [[4.41, 4.32, 7.34], [6.33, 6.31, 7.99], [6.32, 2.38, 8.1], [0.63, 4.13, 8.48], [4.76, 2.91, 8.6], [4.67, 5.77, 8.57], [2.88, 2.71, 8.74], [2.76, 6.02, 8.74], [2.39, 8.75, 9.04], [5.09, 4.36, 9.78], [4.69, 1.59, 9.98], [4.62, 7.2, 9.88], [6.62, 0.05, 9.87], [2.75, 7.32, 10.19], [2.79, 1.43, 10.23], [0.9, 7.08, 10.56], [0.9, 1.76, 10.55], [0.68, 4.36, 10.87], [3.02, 8.73, 11.44], [2.89, 6.05, 11.6], [2.87, 2.72, 11.68], [4.68, 4.37, 12.19], [1.03, 2.92, 12.07], [1.02, 5.85, 12.05], [6.6, 2.76, 12.47], [6.56, 6.04, 12.5], [6.37, 8.76, 12.7], [1.4, 4.38, 13.24], [1.17, 1.68, 13.5], [1.15, 7.11, 13.51], [3.0, 8.78, 13.91], [6.7, 7.31, 13.91], [6.7, 1.46, 13.91], [4.85, 7.11, 14.31], [4.84, 1.68, 14.33], [4.6, 4.38, 14.58], [7.07, 8.76, 15.09], [6.83, 6.07, 15.34], [6.82, 2.72, 15.36], [1.27, 4.39, 15.76], [4.97, 2.93, 15.76], [4.97, 5.85, 15.76], [3.12, 2.72, 16.16], [3.1, 6.07, 16.18], [2.87, 8.76, 16.43], [5.34, 4.38, 16.94], [5.1, 1.68, 17.19], [5.09, 7.11, 17.21], [6.94, 8.78, 17.61], [3.24, 7.31, 17.61], [3.24, 1.46, 17.61], [1.38, 7.11, 18.01], [1.37, 1.68, 18.02], [1.13, 4.38, 18.28], [3.6, 8.76, 18.78], [3.37, 6.07, 19.04], [3.35, 2.72, 19.05], [5.2, 4.39, 19.45], [1.5, 2.93, 19.45], [1.5, 5.85, 19.45], [7.05, 2.72, 19.85], [7.04, 6.07, 19.87], [6.8, 8.76, 20.12], [1.85, 4.37, 20.66], [1.64, 1.67, 20.87], [1.62, 7.14, 20.9], [3.46, 0.02, 21.34], [7.17, 7.31, 21.3], [7.16, 1.47, 21.29], [5.32, 7.13, 21.73], [5.28, 1.69, 21.7], [5.09, 4.38, 21.97], [0.15, 8.76, 22.47], [7.34, 6.09, 22.74], [7.28, 2.75, 22.72], [1.64, 4.33, 23.25], [5.45, 2.91, 23.19], [5.46, 5.83, 23.17], [3.6, 2.87, 23.54], [3.54, 6.09, 23.62], [3.16, 0.08, 24.06], [5.85, 4.38, 24.35], [5.53, 1.63, 24.48], [5.55, 7.17, 24.6], [0.03, 0.25, 24.85], [3.73, 7.38, 24.94], [3.46, 1.76, 25.11], [2.24, 6.83, 25.89], [1.58, 2.11, 25.05], [4.2, 8.22, 26.53], [1.45, 5.78, 53.14], [2.66, 3.59, 51.47], [0.16, 3.58, 49.48], [1.36, 5.78, 47.61], [2.58, 3.58, 45.73], [0.11, 3.59, 43.76], [1.33, 5.78, 42.1], [2.63, 3.58, 39.01], [0.15, 3.58, 37.36], [1.37, 5.78, 35.38], [2.6, 3.59, 33.5], [0.11, 3.55, 31.58], [1.22, 5.76, 29.57], [6.17, 5.78, 27.99], [1.45, 1.39, 53.14], [2.66, 7.98, 51.47], [0.16, 7.97, 49.48], [1.36, 1.39, 47.61], [2.58, 7.97, 45.73], [0.11, 7.98, 43.76], [1.33, 1.39, 42.1], [2.63, 7.97, 39.01], [0.15, 7.97, 37.36], [1.37, 1.39, 35.38], [2.6, 7.97, 33.5], [0.06, 7.99, 31.67], [1.24, 1.49, 29.7], [6.25, 1.39, 28.07], [5.15, 7.97, 53.14], [6.36, 5.78, 51.47], [3.86, 5.78, 49.48], [5.06, 7.97, 47.61], [6.29, 5.78, 45.73], [3.81, 5.78, 43.76], [5.03, 7.97, 42.1], [6.33, 5.78, 39.01], [3.85, 5.78, 37.36], [5.07, 7.97, 35.38], [6.3, 5.78, 33.5], [3.79, 5.78, 31.64], [4.98, 7.97, 29.64], [2.61, 7.78, 27.69], [5.15, 3.58, 53.14], [6.36, 1.39, 51.47], [3.86, 1.39, 49.48], [5.06, 3.59, 47.61], [6.29, 1.39, 45.73], [3.81, 1.4, 43.76], [5.03, 3.58, 42.1], [6.33, 1.39, 39.01], [3.85, 1.39, 37.36], [5.07, 3.58, 35.38], [6.3, 1.39, 33.5], [3.83, 1.4, 31.71], [4.91, 3.65, 29.69], [2.44, 3.63, 28.03]], "relaxed_positions_A": [[4.41, 4.32, 7.34], [6.33, 6.31, 7.99], [6.32, 2.38, 8.1], [0.63, 4.13, 8.48], [4.76, 2.91, 8.6], [4.67, 5.77, 8.57], [2.88, 2.71, 8.74], [2.76, 6.02, 8.74], [2.39, 8.75, 9.04], [5.09, 4.36, 9.78], [4.69, 1.59, 9.98], [4.62, 7.2, 9.88], [6.62, 0.05, 9.87], [2.75, 7.32, 10.19], [2.79, 1.43, 10.23], [0.9, 7.08, 10.56], [0.9, 1.76, 10.55], [0.68, 4.36, 10.87], [3.02, 8.73, 11.44], [2.89, 6.05, 11.6], [2.87, 2.72, 11.68], [4.68, 4.37, 12.19], [1.03, 2.92, 12.07], [1.02, 5.85, 12.05], [6.6, 2.76, 12.47], [6.56, 6.04, 12.5], [6.37, 8.76, 12.7], [1.4, 4.38, 13.24], [1.17, 1.68, 13.5], [1.15, 7.11, 13.51], [3.0, 8.78, 13.91], [6.7, 7.31, 13.91], [6.7, 1.46, 13.91], [4.85, 7.11, 14.31], [4.84, 1.68, 14.33], [4.6, 4.38, 14.58], [7.07, 8.76, 15.09], [6.83, 6.07, 15.34], [6.82, 2.72, 15.36], [1.27, 4.39, 15.76], [4.97, 2.93, 15.76], [4.97, 5.85, 15.76], [3.12, 2.72, 16.16], [3.1, 6.07, 16.18], [2.87, 8.76, 16.43], [5.34, 4.38, 16.94], [5.1, 1.68, 17.19], [5.09, 7.11, 17.21], [6.94, 8.78, 17.61], [3.24, 7.31, 17.61], [3.24, 1.46, 17.61], [1.38, 7.11, 18.01], [1.37, 1.68, 18.02], [1.13, 4.38, 18.28], [3.6, 8.76, 18.78], [3.37, 6.07, 19.04], [3.35, 2.72, 19.05], [5.2, 4.39, 19.45], [1.5, 2.93, 19.45], [1.5, 5.85, 19.45], [7.05, 2.72, 19.85], [7.04, 6.07, 19.87], [6.8, 8.76, 20.12], [1.85, 4.37, 20.65], [1.63, 1.67, 20.87], [1.62, 7.13, 20.89], [3.47, 0.02, 21.33], [7.17, 7.31, 21.3], [7.16, 1.47, 21.29], [5.32, 7.12, 21.74], [5.29, 1.69, 21.7], [5.09, 4.38, 21.97], [0.15, 8.76, 22.46], [7.34, 6.09, 22.74], [7.29, 2.74, 22.7], [1.66, 4.32, 23.23], [5.47, 2.91, 23.2], [5.47, 5.82, 23.18], [3.61, 2.86, 23.54], [3.55, 6.06, 23.67], [3.22, 0.07, 24.03], [5.87, 4.38, 24.35], [5.55, 1.63, 24.49], [5.56, 7.16, 24.58], [0.05, 0.19, 24.85], [3.73, 7.38, 24.94], [3.48, 1.74, 25.08], [2.18, 6.97, 25.88], [1.61, 2.05, 25.05], [4.26, 8.15, 26.52], [1.5, 5.79, 53.14], [2.72, 3.6, 51.48], [0.22, 3.59, 49.49], [1.42, 5.79, 47.62], [2.64, 3.59, 45.74], [0.17, 3.6, 43.76], [1.39, 5.79, 42.11], [2.68, 3.59, 39.02], [0.21, 3.59, 37.36], [1.43, 5.79, 35.39], [2.65, 3.59, 33.51], [0.16, 3.58, 31.56], [1.24, 5.82, 29.44], [6.19, 5.78, 27.93], [1.5, 1.4, 53.14], [2.72, 7.99, 51.48], [0.22, 7.98, 49.49], [1.42, 1.4, 47.62], [2.64, 7.98, 45.74], [0.17, 7.99, 43.76], [1.39, 1.4, 42.11], [2.68, 7.98, 39.02], [0.21, 7.98, 37.36], [1.43, 1.4, 35.39], [2.65, 7.98, 33.51], [0.16, 7.99, 31.65], [1.17, 1.58, 29.7], [6.25, 1.43, 28.04], [5.21, 7.98, 53.14], [6.42, 5.79, 51.48], [3.92, 5.79, 49.49], [5.12, 7.98, 47.62], [6.34, 5.79, 45.74], [3.87, 5.79, 43.76], [5.09, 7.98, 42.11], [6.38, 5.79, 39.02], [3.91, 5.79, 37.36], [5.13, 7.98, 35.39], [6.36, 5.79, 33.51], [3.86, 5.78, 31.63], [4.99, 7.99, 29.62], [2.65, 7.85, 27.71], [5.21, 3.59, 53.14], [6.42, 1.4, 51.48], [3.92, 1.4, 49.49], [5.12, 3.59, 47.62], [6.34, 1.4, 45.74], [3.87, 1.4, 43.76], [5.09, 3.59, 42.11], [6.38, 1.4, 39.02], [3.91, 1.4, 37.36], [5.13, 3.59, 35.39], [6.36, 1.4, 33.51], [3.87, 1.4, 31.65], [4.9, 3.68, 29.69], [2.49, 3.66, 27.97]], "largest_force_eV_per_A": 0.053}, "notes_on_the_results": {"warnings": ["SrGeTeO₆'s bare levels, and so the dipole, are those of its partly filled plane, and may be far from a real surface's. So may the line-up, where the crystals hardly bond.", "The crystals have begun to react or mix, and the values include that. These atoms have lost at least half of their shortest bonds to their own crystal, and are bonded to the other: 1 O of SrGeTeO₆ (from Te to Te)."]}, "run_times": ["structure search with the learned potential PET-MAD and D3 (146 atoms): 412 s on 16 vCPUs (AMD EPYC).", "r²SCAN+rVV10 potentials and edges of a bulk crystal in our DFT code, 2 runs (7 to 9 atoms): 5 to 6 s each on 16 vCPUs (AMD EPYC).", "HSE06 band edges of a bulk crystal in our DFT code, 2 runs (7 to 9 atoms): 10 to 11 s each on 16 vCPUs (AMD EPYC).", "r²SCAN+rVV10 relaxation of a slab in our DFT code, 3 runs (56 to 146 atoms): 88 to 646 s each on 16 vCPUs (Intel Xeon).", "r²SCAN+rVV10 single point of a slab in our DFT code, 3 runs (56 to 146 atoms): 86 to 937 s each on 16 vCPUs (AMD EPYC, Intel Xeon)."]}